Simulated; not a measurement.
{"formula": "LaPdAuGe2", "space_group": "P4/nmm", "property": "orbital make-up of the electronic states", "method": {"name": "r²SCAN, with Löwdin's projections of the states", "program": "our DFT code", "known_error": "In our tests on 61 crystals, our DFT code and VASP agreed within 0.05 eV on a centre and 1 point on a share nine times in ten, but another choice of orbitals often changes a share by 10 to 60% of itself, and typically moves a centre by 0.1 eV, or by 0.3 for an early metal's d and 0.7 for a metal's p."}, "notes": ["Our DFT code projects the states on free atoms' orbitals, made orthogonal by Löwdin's method, and our own script averages over energy, so counts and shares are approximate.", "A shell's centre is the mean energy of the middle 80% of its filled states, over all its element's atoms, and its marks are the means around their 10% and 90% points. Its count includes its share of the bonds, so a formally empty shell has one too.", "Energies are from the Fermi level, and states are counted down to −12 eV, or −17 for La 5d, Ge 4s and Ge 4p. A shell may have gaps between its marks, so its centre is a mean and needn't be a level. Weight in a distant band can pull a mark far out, and the centre too.", "Densities of states are of both spins, and are converged to about 5%, except beside narrow peaks and in dips. Those at the Fermi level are averaged over about 0.1 eV, so beside a steep edge they take in its tail.", "The rest of the states lies in shells that aren't named, such as most elements' outer s, or in no orbital, as between the atoms. Most metals' empty p shells aren't projected on, so their neighbours' counts and shares take in part of that weight.", "The d shell of La is wide enough to take in part of the neighbours' states, so its weight in the filled states and at the Fermi level can be too high.", "The f shell of La is empty in the free atom, so its count is mixed in from other states, and its weight in the filled states and at the Fermi level depends much on the projection.", "These states are calculated without spin–orbit coupling, which would split Au 5d."], "structure": {"origin_choice": 2, "cell": {"a": 4.427, "c": 10.278}, "sites": [["La", "2c", 0.25, 0.25, 0.2546], ["Pd", "2c", 0.25, 0.25, 0.6179], ["Au", "2a", 0.75, 0.25, 0], ["Ge", "2b", 0.75, 0.25, 0.5], ["Ge", "2c", 0.25, 0.25, 0.8573]], "relaxed_in": "r²SCAN", "starting_structure": "a guess, made by putting other elements into another crystal's structure, and relaxing or resizing it with learned potentials"}, "values": {"filled_shells": {"La 5d": {"electrons_per_atom": 2.1, "centre_eV": -2.58, "lower_mark_eV": -7.9, "upper_mark_eV": -0.4}, "La 4f": {"electrons_per_atom": 0.2, "centre_eV": -1.86, "lower_mark_eV": -5.6, "upper_mark_eV": -0.2}, "Pd 4d": {"electrons_per_atom": 9.2, "centre_eV": -3.89, "lower_mark_eV": -5.4, "upper_mark_eV": -2.2}, "Au 5d": {"electrons_per_atom": 9.6, "centre_eV": -4.99, "lower_mark_eV": -6.2, "upper_mark_eV": -3.3}, "Ge 4s": {"electrons_per_atom": 1.5, "centre_eV": -8.77, "lower_mark_eV": -10.4, "upper_mark_eV": -2.6}, "Ge 4p": {"electrons_per_atom": 2.9, "centre_eV": -3.19, "lower_mark_eV": -6.2, "upper_mark_eV": -0.6}}, "states_at_the_fermi_level_per_eV_per_atom": 0.36, "mean_states_per_eV_per_atom_in_ranges_from_the_fermi_level": {"−1.5 to 0 eV": 0.52, "−0.3 to 0 eV": 0.38, "0 to 0.3 eV": 0.37, "0 to 1.5 eV": 0.33}, "shares_at_the_fermi_level_percent": {"Ge 4p": 38, "La 5d": 26, "Pd 4d": 12, "Ge 4s": 6, "Au 5d": 6, "La 4f": 5, "the rest": 7}, "states_at_the_fermi_level_per_eV_per_atom_of_its_element": {"La 5d": 0.47, "La 4f": 0.098, "Pd 4d": 0.21, "Au 5d": 0.1, "Ge 4s": 0.058, "Ge 4p": 0.34}}, "ground_state": {"method": "r²SCAN", "program": "our DFT code", "energy_above_hull_meV_per_atom": 0, "magnetic_order": "none"}, "notes_on_the_results": {"notes": ["Within 1.5 eV of the Fermi level the density of states, per eV and atom and averaged over about 0.1 eV, is highest (0.65) at −1.35 eV. It stays above half of that from −2.48 to +0.62 eV, which reaches beyond those 1.5 eV. Within 1.5 eV of the Fermi level it is lowest (0.24) at +0.90 eV."]}, "run_times": {"this_property": ["Our DFT code, r²SCAN single point with density of states (10 atoms, 256 k-points, 1,575-point k-mesh for the density of states): 22 s on 16 vCPUs (AMD EPYC)."]}}